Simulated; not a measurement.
{"film": "amorphous Ga–Sn–Zn oxide (Ga:Sn:Zn = 1:2:4)", "defect": "an oxygen vacancy", "series": "Oxygen vacancies in amorphous Ga–Sn–Zn oxide (Ga:Sn:Zn = 1:2:4), from site to site", "method": "Plane-wave PAW DFT in our DFT code, at the one k-point (¼, ¼, ¼) and at the film's own fixed lattice. r²SCAN found the structures, with the middle of a smooth cutoff at 330 eV in the searches and then at 540 eV. HSE06, DD-PBE0 and HISS are single points at those structures, at 510 eV. DD-PBE0 has 1/ε∞ = 0.275 of exact exchange, by the film's calculated ε∞, and HISS is a double range-separated hybrid. An even number of electrons was relaxed without spin, and then tested for a lower magnetic state in r²SCAN, but in the hybrids only at saddles with a narrow gap. \"HSE06, relaxed\" is no single point, but has each structure converged again in HSE06. At each charge DFT relaxed starting structures about the site, and for a full shell that stayed there a learned potential proposed more. The lowest form at the site was taken, which needn't be the lowest in the cell. Where hops were searched, it then settled, step by step, into any lower minimum that it reaches with its electrons kept, either over less than 0.2 eV or, if that minimum is no hop away, by a way no higher than its lowest hop. Values are for the settled form unless they say otherwise. A vacancy lies at that O site of the perfect film which is left over when all O are matched to those by the least movement, so it can move while trapped electrons stay on some of the same metals. An ionised one often settles at another site, and its main level then includes that move. Annealing, which wasn't done, would let an ionised one find lower sites and the glass close up further about it, and so raise its levels. Where no other start held two electrons, some moved metals or an O by 1 to 3 Å to make room for them, and how fast such a form arises is unknown. A hop moves an O or H by over 1.5 Å to another site, or changes what an H is bonded to. It keeps any trapped electrons at every minimum and saddle on its way, and in r²SCAN has a barrier back of at least 0.15 eV. Its barrier is r²SCAN's highest saddle over the start, with no zero-point energy or correction for images. Where it has several, those within 0.1 eV of that one were tested too, and some lower ones, as where its prefactor is large. Its rate adds the waiting time over any of them that lengthens the wait by a quarter or more in some method. An untested one may still be the slowest. A rate is along that one way, and counts no time in any minimum but the start. A hop's end may fall further. A single hop may be undone, so these aren't the activation energies of diffusion. Climbing-image nudged elastic bands (NEBs) ran towards the likeliest neighbouring minima. A saddle was sought at each hump, and any that converged was relaxed down both sides, until saddles, or NEBs with no hump, joined the two ends, or a few rounds had run. The lowest hops found are given, with each sort of end in turn. Rates are from harmonic transition-state theory with quantum modes and no thermal expansion, times Skodje and Truhlar's tunnelling factor for a parabolic barrier. A prefactor is one saddle's rate divided by exp(−barrier/kT), so it includes the zero-point energy, which the barrier leaves out. Every method's rate has r²SCAN's prefactor, in which any other mode within 15 cm⁻¹ of zero counts as 15. The modes are the whole cell's, at the lower cutoff. Structures and charges are r²SCAN's. A metal counts as bonded to O and to H within 2.35 and 2.2 Å for Ga, 2.6 and 2.35 Å for Sn and 2.5 and 2.25 Å for Zn. A bond to O is broken or made if it passes that by 0.15 Å on both sides. Coordinates are in Å from the O, the vacant site, the H or the middle of two H.", "film's_making": "The film is modelled by 6 cubic and periodic cells of 165 atoms, with no surface and no hydrogen of their own. They're fully oxidised (Ga at +3, Sn at +4, Zn at +2), so no cation dopes them, and they have no carriers. A learned potential cooled each from a melt, at 30 K/ps from 1,900 to 700 K, at no pressure. Its cations began mixed at random, and cells so small can't show whether they would separate. r²SCAN relaxed the cells to zero pressure, though a cube keeps a shear stress, mostly of 1 to 2 GPa, and aged them: it put a vacancy (neutral, and +2) or a proton at each O, or a hydride beside each metal atom, relaxed, undid that and relaxed again, and kept forms that were over 0.04 eV lower with no O–O or metal–metal bond. A wider search can still find lower ones. A sputtered or ALD film isn't made so, and its structure may differ.", "known_errors": "A random sample of defects was repeated, across some tens of amorphous oxides of In or Sn with various other cations. At the same structures, 55 r²SCAN barriers differed in VASP by 0.04 eV (root mean square; 5% of their mean). Against the RPA at the same structures, 227 barriers differed by 14% of their mean in r²SCAN, 8% in HSE06, 7% in DD-PBE0 and 18% in HISS (root mean squares). On average r²SCAN's were 7% lower, and HISS's 7% higher. The following tests are of the same methods in amorphous In–Ga–Zn oxides, and not in this film. At 34 sites r²SCAN's search was repeated with twice the effort and another seed. Of their 50 lowest barriers, 37 stayed within 0.05 eV. The rest moved by a median of 24%, and three several-fold, mostly as the defect began in another form. At the full cutoff and with opposite finite differences, 12 hops' r²SCAN prefactors moved by 0.08 of a decade (root mean square; 20%), but the harmonic approximation itself wasn't tested. Converged again in cells eight times as large, in r²SCAN at the lower cutoff, 61 barriers moved by 0.10 eV (root mean square; 12% of their mean), and most where the defect rearranges the film widely. Nine more had saddles whose filled level lay over r²SCAN's conduction edge or within 0.3 eV of it, and at least four of those ionised. Even with their electrons kept at the defect, the nine fell by 25% on average (17% in HSE06 at those structures), and two by over 75%. ", "lab_check": "Nothing that this method gives for defects in this film has been checked against measurements. Against six measured amorphous oxides with Sn or Mg, HSE06's gaps were on average 31% too narrow, and HISS's and DD-PBE0's 12 and 15% off (root mean squares). What follows is of the same method in oxides of In, Ga and Zn alone. We found no measured barrier or rate that is known to be this defect's, so these values are unchecked. Models of films' anneals and transistors' drift that were built on like calculations have missed their tests against measurements.", "cell": {"atoms": "Ga10 Sn20 Zn40 O95", "side_Å": 12.68, "film's_density_g/cm³": 5.86}, "site": "cell 6, site 151 (GaSnZn2), an O that was chosen at random, apart from its cell's others, but its defect then led to a lower form of the cell, in which it needn't be a typical one", "charges": [{"charge": "+2", "start": {"vacant_O_site_in_the_perfect_film": {"its_metals_(and_how_many_O_each_has)": "Ga at 1.96 Å (4 O), Zn at 2.01 Å (5 O), Zn at 2.06 Å (5 O), Sn at 2.17 Å (6 O)", "Bader_charge_e": -1.31, "electron's_potential_energy_over_the_mean_at_O_eV": -0.01}}, "search": "12 relaxations at neighbouring places, 26 NEBs and 23 saddles", "hops": [{"hop": "the vacancy moves", "saddles_on_the_way": 3, "at_the_highest": "a rearrangement on the way", "film's_change": {"furthest_move": "O by 1.77 Å", "move_over_0.5_Å": "4 O, 4 Zn and 2 Ga", "bonds_broken": "2 Ga–O and 5 Zn–O", "bonds_made": "2 Ga–O, 1 Sn–O and 4 Zn–O"}, "saddle": {"its_unstable_mode_moves_most": "Ga", "moving_O's_metals": "Sn at 2.05 Å (6 O), Sn at 2.06 Å (5 O), Zn at 2.27 Å (6 O)", "atoms_within_3.5_Å_of_the_moving_O_xyz": "O 0.00 0.00 0.00; Sn -0.56 -1.89 -0.56; Sn -0.25 1.19 -1.66; Zn 1.63 -0.65 1.43; O 1.24 -2.39 0.44; O -1.70 2.09 -0.53; O -0.62 -0.42 -2.69; Ga -1.18 2.33 1.18; O 1.51 2.05 -1.39; O 0.30 -0.54 2.85; O -2.53 -1.49 -0.80; Zn 2.88 1.36 -0.13; O 3.22 -0.48 -0.01; Zn 2.58 -1.80 -1.17; O 2.44 1.29 1.93; O 0.43 -2.69 -2.15", "imaginary_wavenumber_cm⁻¹": 59}, "end": {"metals_about_the_emptied_site": "GaSnZn"}, "end_over_the_start_eV": {"r²SCAN": 0.28, "HSE06": 0.26, "DD-PBE0": 0.25, "HISS": 0.2, "HSE06, relaxed": 0.22}, "barrier_eV": {"r²SCAN": 0.78, "HSE06": 0.82, "DD-PBE0": 0.83, "HISS": 0.88, "HSE06, relaxed": 0.82}, "barrier's_range_across_methods": {"eV": 0.11, "percent_of_their_mean": 13}, "zero-point_change_eV": -0.02, "rates": {"100 °C": {"prefactor_THz": 89.0, "log10_of_the_rate_per_second": {"r²SCAN": 3.5, "HSE06": 2.9, "DD-PBE0": 2.8, "HISS": 2.0, "HSE06, relaxed": 2.8}, "range_in_decades": 1.4}, "250 °C": {"prefactor_THz": 89.0, "log10_of_the_rate_per_second": {"r²SCAN": 6.5, "HSE06": 6.0, "DD-PBE0": 6.0, "HISS": 5.4, "HSE06, relaxed": 6.0}, "range_in_decades": 1.0}, "400 °C": {"prefactor_THz": 89.0, "log10_of_the_rate_per_second": {"r²SCAN": 8.1, "HSE06": 7.8, "DD-PBE0": 7.8, "HISS": 7.3, "HSE06, relaxed": 7.8}, "range_in_decades": 0.8}}}, {"hop": "the vacancy moves", "saddles_on_the_way": 3, "at_the_highest": "a rearrangement on the way", "film's_change": {"furthest_move": "O by 2.04 Å", "move_over_0.5_Å": "9 O, 6 Zn and 1 Ga", "bonds_broken": "2 Ga–O and 11 Zn–O", "bonds_made": "1 Ga–O, 1 Sn–O and 8 Zn–O"}, "saddle": {"its_unstable_mode_moves_most": "O", "moving_O's_metals": "Zn at 1.91 Å (4 O), Zn at 2.04 Å (4 O), Zn at 2.14 Å (4 O)", "atoms_within_3.5_Å_of_the_moving_O_xyz": "O 0.00 0.00 0.00; Zn 1.65 -0.05 -0.96; Zn 0.08 -1.96 0.58; Zn -0.61 1.98 -0.52; Ga -1.87 -0.42 -1.73; Zn 0.80 0.88 2.41; O -1.61 1.32 -2.01; O -2.88 -1.08 -0.41; O 2.00 -1.87 -1.49; O -1.06 0.60 2.94; Zn -2.23 -0.76 2.26; O -1.56 -2.39 1.63; O 1.84 -2.37 1.44; O 2.64 1.53 -1.38; O -1.32 2.94 0.98", "imaginary_wavenumber_cm⁻¹": 191}, "end": {"metals_about_the_emptied_site": "GaZn3"}, "end_over_the_start_eV": {"r²SCAN": 0.24, "HSE06": 0.22, "DD-PBE0": 0.19, "HISS": 0.07, "HSE06, relaxed": 0.2}, "barrier_eV": {"r²SCAN": 1.24, "HSE06": 1.25, "DD-PBE0": 1.24, "HISS": 1.21, "HSE06, relaxed": 1.25}, "barrier's_range_across_methods": {"eV": 0.04, "percent_of_their_mean": 3}, "zero-point_change_eV": 0.0, "rates": {"100 °C": {"prefactor_THz": 42.0, "log10_of_the_rate_per_second": {"r²SCAN": -3.1, "HSE06": -3.3, "DD-PBE0": -3.2, "HISS": -2.7, "HSE06, relaxed": -3.3}, "range_in_decades": 0.6}, "250 °C": {"prefactor_THz": 48.0, "log10_of_the_rate_per_second": {"r²SCAN": 1.8, "HSE06": 1.6, "DD-PBE0": 1.7, "HISS": 2.0, "HSE06, relaxed": 1.6}, "range_in_decades": 0.4}, "400 °C": {"prefactor_THz": 51.0, "log10_of_the_rate_per_second": {"r²SCAN": 4.4, "HSE06": 4.3, "DD-PBE0": 4.4, "HISS": 4.6, "HSE06, relaxed": 4.3}, "range_in_decades": 0.3}}}, {"hop": "the vacancy moves", "saddles_on_the_way": 4, "at_the_highest": "a rearrangement on the way", "film's_change": {"furthest_move": "O by 3.38 Å", "move_over_0.5_Å": "6 O, 7 Zn and 1 Ga", "bonds_broken": "1 Ga–O, 1 Sn–O and 11 Zn–O", "bonds_made": "1 Ga–O, 1 Sn–O and 9 Zn–O"}, "saddle": {"its_unstable_mode_moves_most": "O", "moving_O's_metals": "Zn at 1.92 Å (4 O), Sn at 1.95 Å (5 O), Zn at 1.99 Å (5 O)", "atoms_within_3.5_Å_of_the_moving_O_xyz": "O 0.00 0.00 0.00; Zn 1.86 0.43 -0.20; Sn -1.65 -1.05 0.03; Zn -0.60 1.56 1.07; O -2.43 0.84 0.30; O 1.55 1.43 1.52; O 0.17 -2.65 0.10; O -1.83 -0.90 -1.96; Zn 1.10 -2.00 1.81; O 2.35 -1.10 -1.40; Zn -0.50 0.30 -2.90; O -0.82 0.63 2.89; Ga 1.24 -2.58 -1.42; O -0.69 3.28 0.23", "imaginary_wavenumber_cm⁻¹": 117}, "end": {"metals_about_the_emptied_site": "Sn2Zn"}, "end_over_the_start_eV": {"r²SCAN": 1.59, "HSE06": 1.68, "DD-PBE0": 1.68, "HISS": 1.65, "HSE06, relaxed": 1.68}, "barrier_eV": {"r²SCAN": 1.86, "HSE06": 1.93, "DD-PBE0": 1.92, "HISS": 1.9, "HSE06, relaxed": 1.92}, "barrier's_range_across_methods": {"eV": 0.07, "percent_of_their_mean": 4}, "zero-point_change_eV": 0.04, "rates": {"100 °C": {"prefactor_THz": 0.85, "log10_of_the_rate_per_second": {"r²SCAN": -13.1, "HSE06": -14.1, "DD-PBE0": -14.0, "HISS": -13.8, "HSE06, relaxed": -14.1}, "range_in_decades": 0.9}, "250 °C": {"prefactor_THz": 1.1, "log10_of_the_rate_per_second": {"r²SCAN": -5.8, "HSE06": -6.5, "DD-PBE0": -6.5, "HISS": -6.3, "HSE06, relaxed": -6.5}, "range_in_decades": 0.7}, "400 °C": {"prefactor_THz": 1.2, "log10_of_the_rate_per_second": {"r²SCAN": -1.8, "HSE06": -2.3, "DD-PBE0": -2.3, "HISS": -2.2, "HSE06, relaxed": -2.3}, "range_in_decades": 0.5}}}]}, {"charge": "0", "start": {"vacant_O_site_in_the_perfect_film": {"its_metals_(and_how_many_O_each_has)": "Ga at 1.96 Å (4 O), Zn at 2.01 Å (5 O), Zn at 2.06 Å (5 O), Sn at 2.17 Å (6 O)", "Bader_charge_e": -1.31, "electron's_potential_energy_over_the_mean_at_O_eV": -0.01}, "trapped_electrons": {"of_the_highest_filled_level": "Zn with 3 O has 19% (and gains 0.47 e), Sn with 5 O has 15% (and gains 0.55 e)", "closest_of_those_metals": "Zn–Sn at 2.98 Å, against 3.80 in the perfect film"}}, "search": "13 relaxations at neighbouring places, 13 NEBs and 15 saddles", "ionising": "It can give electrons to the conduction band. In r²SCAN the lowest such way found has its top 0.03 eV over the start. That is only an upper bound, and has no rate, since the band lies well over its true edge at this k-point.", "hops": "None with a converged saddle and its electrons trapped all the way was found within about 3.5 eV, which doesn't show that there is none.", "notes": ["The search went on past any minimum in which its electrons stayed on the same two metals, or in the same lone pair of a Sn, Sb or Ge, and counted that as its own site."]}], "note_on_the_runs": "A run of rough relaxations has up to four, with the time of all and the steps of the longest.", "run_times": ["rough r²SCAN relaxations of a search, in our DFT code, 7 runs (164 atoms): 54 to 1,006 s each on 4 vCPUs (AMD EPYC, Intel Xeon).", "rough r²SCAN bands, with their saddles and descents, in our DFT code, 39 runs (164 atoms): 256 to 5,421 s each on 4 vCPUs (AMD EPYC, Intel Xeon).", "r²SCAN saddle search and single point, in our DFT code, 4 runs (164 atoms): 279 to 485 s each on 8 vCPUs (AMD EPYC, Intel Xeon).", "single points in HSE06, DD-PBE0, HISS, with the search for lower states, in our DFT code, 6 runs (164 atoms): 738 to 1,011 s each on 16 vCPUs (AMD EPYC, Intel Xeon).", "HSE06 saddle search and single point, in our DFT code, 3 runs (164 atoms): 540 to 1,078 s each on 16 vCPUs (AMD EPYC, Intel Xeon).", "r²SCAN relaxation and single point, in our DFT code, 3 runs (164 atoms): 269 to 543 s each on 8 vCPUs (Intel Xeon).", "HSE06 relaxation and single point, in our DFT code, 3 runs (164 atoms): 353 to 573 s each on 16 vCPUs (AMD EPYC, Intel Xeon).", "the whole cell's rough r²SCAN force constants, by finite differences, in our DFT code, 4 runs (164 atoms): 170 to 203 s each on one H100."]}